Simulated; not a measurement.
{"formula": "CsHgAlF6", "space_group": "Imma", "property": "effective masses", "method": {"name": "r²SCAN without spin–orbit coupling or phonons, as the bare bands' conductivity masses, averaged over each edge's carriers at 300 K", "program": "The DFT code and BoltzTraP2 26.3.1", "known_error": "We have no test on bands as narrow as its holes', whose masses depend strongly on the functional, and whose real carriers often hop as small polarons, while in our tests the electrons' masses of 12 semiconductors were 8% off HSE06's."}, "notes": ["A carrier's mass is the harmonic mean over directions.", "The distance to the next band is the least at one k-point, among the states within 0.1 eV of the edge.", "Spin–orbit coupling on its heavy atoms can change the masses markedly.", "Values are capped at 50 mₑ. A heavier mass is only rough, and the interpolation's noise can make it far too light.", "The remaining notes are on the crystal's structure and ground state.", "The gap of a halide in r²SCAN is typically 25 to 35% too narrow, by our tests.", "With spin–orbit coupling a gap in r²SCAN is usually too narrow, so it needn't be nearer the real one than the gap without."], "caution": "The crystal's structure or ground state is in some doubt; see the notes after the results.", "structure": {"cell": {"a": 7.695, "b": 7.279, "c": 10.292}, "sites": [["Cs", "4e", 0, 0.25, 0.6497], ["Hg", "4c", 0.25, 0.25, 0.25], ["Al", "4a", 0, 0, 0], ["F", "4e", 0, 0.25, 0.3553], ["F", "4e", 0, 0.25, 1.0121], ["F", "16j", 0.165, -0.0092, 0.1237]], "relaxed_in": "r²SCAN", "starting_structure": "a guess, made by putting other elements into a known structure and scaling its cell"}, "values": {"electron_mass_mₑ": 0.8, "electron_masses_by_direction_mₑ": {"along a": 0.61, "along c": 0.93, "along b": 0.98}, "electron_density_of_states_mass_mₑ": 0.79, "effective_density_of_conduction_states_at_300_K_per_cm3": 1.8e+19, "conduction_bottom_at": "Γ", "distance_to_the_next_conduction_band_eV": 1.91, "hole_mass_mₑ": 3.7, "hole_masses_by_direction_mₑ": {"along a": 1.3, "along b": 50, "along c": "over 50"}, "hole_density_of_states_mass_mₑ": 8.4, "effective_density_of_valence_states_at_300_K_per_cm3": 6.1e+20, "valence_top_at": "Γ", "distance_to_the_next_valence_band_eV": 0.47}, "ground_state": {"method": "r²SCAN", "program": "dft", "energy_above_hull_meV_per_atom": 0, "magnetic_order": "none"}, "notes_on_the_results": {"notes": ["Holes, whose edge lies at Γ: 1.27 mₑ along a, 49.6 along b and 190 along c, with a harmonic mean of 3.68. Their density-of-states mass, with all bands and valleys, is 8.35 mₑ. At the edge's own wavevector, the next band lies 0.60 eV lower. Among the states within 0.1 eV of the edge, that vertical distance falls to about 0.47 eV.", "The remaining notes are on the crystal's structure and ground state.", "The crystal's relaxation moved far from the starting structure."]}, "run_times": {"this_property": ["r²SCAN single point with band energies, 5 runs (18 atoms, 45 k-points): from 6 s (bands at 38 k-points) to 28 s (bands at 234 k-points) on 16 vCPUs (Intel Xeon), summing to 1.7 min.", "BoltzTraP2, band interpolation and Boltzmann transport (18 atoms, 3 bands, 495 irreducible k-points): 4 s on 4 vCPUs (AMD EPYC).", "Together these used 27 vCPU-minutes."]}}